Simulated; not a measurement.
{"property": "segregation of a dopant, solute or vacancy to a planar fault", "host": "Ru", "host_structure": "hcp", "fault": "top of the slip by 1/3[1 -1 0 0] on (0 0 0 1)", "guest": "S on a site of Ru", "series": ["Guests on sites of Ru at the top of the slip by 1/3[1 -1 0 0] on (0 0 0 1) in hcp Ru"], "definition": "A segregation energy is that of the cell with the guest at a site, less that with it at the reference, 9.7 Å from the fault's middle. A negative one means that the fault binds the guest. The crystal has slipped by 0.56 of the vector, where its energy is highest, so a negative one lowers the barrier to slip.", "method": "r²SCAN, with plane waves and PAW, in a fixed periodic cell of 120 sites, in which the faults lie 21 Å apart and the guest 9.4 Å from its images. The learned potential PET-MAD, which knows no charge, relaxed 15 starts, with the guest or its neighbours pushed off each site. r²SCAN relaxed every atom, from each ideal site and from a form off it, keeping each start's symmetry, with each atomic plane's centre held sideways. The plane waves faded out smoothly about a cutoff of 450 eV, with Gaussian smearing of 0.2 eV, and energies are taken to zero width. It was relaxed on 4×4×1 k-points, and its energy is on 7×7×2. The DFT code's search for lower electronic states ran on each final structure, on the coarser mesh, and included magnetic ones. PBEsol and RPBE repeated the main sites as single points on r²SCAN's structures, at 360 and 360 eV. The structures were scaled by 0.996 for PBEsol and 1.011 for RPBE, which brings the pure host to that functional's own volume. There is no spin–orbit coupling, and no vibration or temperature. Neighbours are listed out to 3.22 Å, or to 1.22 times the nearest one's distance if that is more. As the guest left the centre of a far site, it was also pushed that way at each site where it had stayed at the centre, and the opposite way to its move at every site, and relaxed again.", "known_errors": "These segregation energies haven't been checked against measurements. Wider or longer cells, or denser k-meshes, moved the energies of ten substitutional solutes in nonmagnetic elemental metals by 0.005 eV (5%) on average, and at most by 0.02. Larger cells weren't tried in compounds. A search with three times the starts and no symmetry changed one of 13 cases drawn at random, none of them an interstitial, by over 0.01 eV. That was Ni in TiN, by 0.06, which can leave its site in several directions. A metal's expansion is an estimate, corrected by the finer mesh's stress and a guessed stiffness, and can differ by 0.05 Å from its relaxed structure's.", "doubts": ["Some of these results are doubtful; see the notes after them."], "segregation_energy_on_the_site_nearest_the_fault's_middle_eV": {"r2SCAN": -0.921, "PBEsol": -0.871, "RPBE": -0.801}, "agreement": "The methods agree on the sign. They span 0.12, or 14% of their mean size.", "sites": [{"height_ang": -1.15, "segregation_energy_eV": {"r2SCAN": -0.921, "PBEsol": -0.871, "RPBE": -0.801}, "r2SCAN": {"without_the_guest": {"neighbours_ang": "3 Ru at 2.618, 2 Ru at 2.673, 6 Ru at 2.704, 1 Ru at 3.219", "bader_charge_e": -0.02}, "neighbours_ang": "2 Ru at 2.386, 2 Ru at 2.441, 2 Ru at 2.721, 1 Ru at 2.789, 2 Ru at 2.869, 2 Ru at 3.122, 1 Ru at 3.127", "move_off_the_site_ang": 0.39, "bader_charge_e": -0.59, "segregation_on_the_coarser_mesh_eV": -0.804}}, {"height_ang": -3.25, "segregation_energy_eV": {"r2SCAN": -0.225, "PBEsol": -0.185, "RPBE": -0.2}, "r2SCAN": {"without_the_guest": {"neighbours_ang": "3 Ru at 2.618, 3 Ru at 2.633, 6 Ru at 2.704", "bader_charge_e": 0.02}, "neighbours_ang": "1 Ru at 2.250, 2 Ru at 2.357, 2 Ru at 2.610, 2 Ru at 2.765, 2 Ru at 2.974, 1 Ru at 3.070, 2 Ru at 3.198", "move_off_the_site_ang": 0.61, "bader_charge_e": -0.52, "segregation_on_the_coarser_mesh_eV": -0.217}}, {"height_ang": -5.37, "segregation_energy_eV": {"r2SCAN": 0.016}, "r2SCAN": {"without_the_guest": {"neighbours_ang": "3 Ru at 2.633, 3 Ru at 2.654, 6 Ru at 2.704", "bader_charge_e": 0.0}, "neighbours_ang": "2 Ru at 2.331, 1 Ru at 2.349, 2 Ru at 2.750, 2 Ru at 2.782, 2 Ru at 2.807, 2 Ru at 3.030, 1 Ru at 3.045", "move_off_the_site_ang": 0.47, "bader_charge_e": -0.55, "segregation_on_the_coarser_mesh_eV": 0.036}}, {"height_ang": -7.52, "segregation_energy_eV": {"r2SCAN": -0.035}, "r2SCAN": {"without_the_guest": {"neighbours_ang": "3 Ru at 2.643, 3 Ru at 2.654, 6 Ru at 2.704", "bader_charge_e": -0.01}, "neighbours_ang": "2 Ru at 2.339, 2 Ru at 2.516, 1 Ru at 2.529, 2 Ru at 2.795, 2 Ru at 2.930, 2 Ru at 3.018, 1 Ru at 3.123", "move_off_the_site_ang": 0.46, "bader_charge_e": -0.56, "segregation_on_the_coarser_mesh_eV": -0.028}}, {"height_ang": 9.65, "role": "the reference", "stands_at_eV": 0.0, "r2SCAN": {"without_the_guest": {"neighbours_ang": "3 Ru at 2.636, 3 Ru at 2.643, 6 Ru at 2.704", "bader_charge_e": 0.0}, "neighbours_ang": "2 Ru at 2.324, 1 Ru at 2.398, 2 Ru at 2.660, 2 Ru at 2.779, 2 Ru at 2.882, 2 Ru at 3.006, 1 Ru at 3.083", "move_off_the_site_ang": 0.46, "bader_charge_e": -0.54}}], "change_in_the_fault's_energy_for_each_percent_of_those_sites_mJ_per_m2": {"about": "It's an estimate for dilute guests spread at random, with no segregation. One part sums the energies on the 6 atomic planes of Ru nearest the fault, and is uncertain by about 5.3, from the reference alone. The other is from the fault's own stress, as each per cent changes the lattice by +0.039%, taken as alike along all axes.", "r2SCAN": -56.8, "its_parts": {"from_the_sites": -57.1, "from_the_lattice": 0.4}}, "relaxation_volume_at_the_reference_from_the_cell's_pressure_r2SCAN_ang3": 1.6, "clean_fault_r2SCAN": {"energy_mJ_per_m2": 1026, "expansion_along_the_normal_ang": 0.11, "volume_for_each_site_ang3": 13.57}, "perfect_crystal_r2SCAN": {"space_group": "P6_3/mmc (194)", "unstrained_cell_to_which_the_indices_refer": {"a_ang": 2.704, "b_ang": 2.704, "c_ang": 4.263, "alpha": 90.0, "beta": 90.0, "gamma": 120.0}, "bulk_modulus_at_fixed_shape_and_sites_GPa": 338}, "structures_r2SCAN": {"about": "The atoms are those nearest the guest, in Å from it, with z along the fault's normal.", "cell_ang": [[8.113, -4.684, 0.0], [0.0, 9.368, 0.0], [0.0, 0.874, 21.427]], "at_a_height_of_-1.15_ang": ["S 0.000 0.000 0.000", "Ru -1.360 -1.953 0.171", "Ru 1.360 -1.953 0.171", "Ru -1.363 -0.403 -1.984", "Ru 1.363 -0.403 -1.984", "Ru -1.329 0.466 2.328", "Ru 1.329 0.466 2.328", "Ru 0.000 1.944 -2.000", "Ru 2.834 0.431 0.113", "Ru -2.834 0.431 0.113", "Ru 1.373 2.800 0.144", "Ru -1.373 2.800 0.144", "Ru 0.000 -1.913 2.473", "Ru 0.000 -2.742 -1.992", "Ru 0.000 2.818 2.389", "Ru 2.692 1.939 -1.985", "Ru -2.692 1.939 -1.985", "Ru -2.724 -1.875 2.430", "Ru 2.724 -1.875 2.430", "Ru 0.000 0.378 -4.107", "Ru 0.000 -4.278 0.087", "Ru -2.699 -2.754 -1.999", "Ru 2.699 -2.754 -1.999", "Ru -4.048 -1.934 0.096", "Ru 4.048 -1.934 0.096", "Ru 4.053 -0.412 -2.011", "Ru -4.053 -0.412 -2.011", "Ru 2.717 2.807 2.406", "Ru -2.717 2.807 2.406", "Ru 0.000 1.251 4.486"], "at_the_reference": ["S 0.000 0.000 0.000", "Ru 1.398 0.688 -1.725", "Ru -1.398 0.688 -1.725", "Ru 0.000 -1.701 -1.690", "Ru 1.358 2.241 0.455", "Ru -1.358 2.241 0.455", "Ru 2.739 -0.136 0.454", "Ru -2.739 -0.136 0.454", "Ru -1.375 -2.491 0.460", "Ru 1.375 -2.491 0.460", "Ru 1.348 0.658 2.605", "Ru -1.348 0.658 2.605", "Ru 0.000 -1.663 2.595", "Ru 0.000 3.014 -1.690", "Ru -2.709 -1.686 -1.683", "Ru 2.709 -1.686 -1.683", "Ru 0.000 -0.119 -3.839", "Ru 0.000 2.998 2.570", "Ru -2.696 -1.672 2.569", "Ru 2.696 -1.672 2.569", "Ru 2.709 3.005 -1.695", "Ru -2.709 3.005 -1.695", "Ru 4.054 0.667 -1.697", "Ru -4.054 0.667 -1.697", "Ru 1.345 -4.022 -1.693", "Ru 0.000 4.564 0.449", "Ru 4.051 2.214 0.449", "Ru -4.051 2.214 0.449", "Ru 1.347 2.235 -3.850", "Ru -1.347 2.235 -3.850"]}, "notes_on_the_results": {"doubts": ["The two farthest sites differ by 0.035 eV, or 4% of the largest energy near the fault, so the reference is that uncertain.", "The guest lies 0.46 Å off its site at the reference, and not every direction was tried at each site. "]}, "run_times": ["r²SCAN relaxation of the perfect crystal, in the DFT code (2 atoms): 19 s on 8 vCPUs (AMD EPYC).", "r²SCAN single points of the perfect crystal, in the DFT code (10 atoms): 38 s on 8 vCPUs (AMD EPYC).", "r²SCAN relaxations and single points along a slip, in the DFT code, 2 runs (10 atoms): 110 to 1,107 s each on 16 vCPUs (AMD EPYC).", "a search of a guest's sites and forms on the learned potential PET-MAD (120 atoms): 63 s on 16 vCPUs (Intel Xeon).", "r²SCAN runs of the wide cell without a guest, in the DFT code, 2 runs (120 atoms): 124 to 1,197 s each on 16 vCPUs (AMD EPYC).", "r²SCAN relaxation and single point of a guest at one site, in the DFT code, 15 runs (120 atoms): 2,012 to 5,192 s each on 16 vCPUs (AMD EPYC, Intel Xeon, Intel Xeon 6975P-C).", "PBEsol search for the perfect crystal's volume, in the DFT code (2 atoms): 7 s on 8 vCPUs (AMD EPYC).", "PBEsol single points on r²SCAN's structures, in the DFT code, 3 runs (120 atoms): 477 to 981 s each on 16 vCPUs (AMD EPYC).", "RPBE search for the perfect crystal's volume, in the DFT code (2 atoms): 9 s on 8 vCPUs (AMD EPYC).", "RPBE single points on r²SCAN's structures, in the DFT code, 3 runs (120 atoms): 528 to 992 s each on 16 vCPUs (AMD EPYC)."]}